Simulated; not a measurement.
{"material": "I4/mmm CaO₂(001) on P6₃mc AlN(11-20)", "family": "junctions of semiconductors and insulators", "design": {"substrate": "AlN", "film": "CaO2", "fit": 1}, "method": "One abrupt interface between two stoichiometric slabs in vacuum, at 0 K, with the film strained to the substrate. Indices are on the axes of each space group's standard setting. Each crystal was relaxed beforehand in r²SCAN+rVV10 in VASP. The learned potential PET-MAD ranked its faces and endings, and with D3 chose the arrangement, and but for magnetic metals and some other magnets set the film's thinning and inner displacements and each slab's far face, which DFT holds as they are. r²SCAN+rVV10 in our DFT code (PAW, 480 eV, dipole correction) relaxed up to 6 Å on each side of the interface, and the same atoms of each slab alone, for up to three pairs of endings. The values are those of the pair with the highest work of separation less the cost of its two cuts, which is the potential's less what the bare slabs gain in DFT. Band edges are those of the unstrained bulk crystals in HSE06, plus any spin–orbit shift from r²SCAN in VASP, lined up by the atoms' potentials in each slab's middle, and followed to the interface along any field there.", "check_against_measurements": {"summary": "The valence offsets were compared with published measurements on 103 pairs, whatever face was measured, and the conduction offsets on 40, many of them derived from measured gaps. They were 0.91 and 0.93 eV off (root mean square). Half of the valence offsets were within 0.38 eV, but 19 missed by over 1 eV, and the worst by 3.9 eV. Sorted afterwards, those with a face that is said to be made neutral by a partly filled plane, or with a warning of a field, did no better than predicting no change, and those with a gap of over 6 eV were about 1.2 eV off. The work and the dipole are unchecked. About a fifth of the library was added after this comparison: most of its magnets, ordered alloys and semimetals, every crystal of over 24 atoms, and those with Pr, Nd or a noble gas.", "properties": {"valence offset": {"bar": "missed, with a mean error in a change of 0.92 eV, against a bar of 0.35 and 1.76 for predicting no change", "least_change_taken_as_resolved": "0.95 eV"}, "conduction offset": {"bar": "missed, with a mean error in a change of 0.70 eV, against a bar of 0.35 and 1.42 for predicting no change", "least_change_taken_as_resolved": "0.95 eV"}}}, "known_limit": "Our DFT code often warns that a k-mesh, which is shifted off Γ, lacks the crystal's symmetry. For 107 bulk crystals with that warning, the HSE06 gaps were within 0.1 eV of VASP's. Its effect on the slabs is untested.", "warnings": ["Nothing tests how far the two crystals would react in time, or whether this interface could be grown. Other faces, endings or oxygen contents can give very different values."], "caution": "Some of these results are doubtful; see the notes after them.", "substrate": {"formula": "AlN", "space_group": "P6_3mc", "lattice_lengths_A": [3.102, 3.102, 4.972], "face": "(11-20)", "cells_in_the_ending": 1, "outer_planes_before_relaxing": "Al₂N₂, Al₂N₂ at 1.6 Å", "on_the_relaxed_bare_face": "each element's outermost atom lies at a depth of 0.0 Å for N and 0.2 Å for Al", "hse06_gap_eV": 5.64, "r2scan_rvv10_gap_without_spin_orbit_coupling_eV": 4.88, "spin_orbit_coupling_included": false, "bare_ionisation_energy_eV": 6.85, "bare_electron_affinity_eV": 1.2}, "film": {"formula": "CaO2", "space_group": "I4/mmm", "lattice_lengths_A": [3.273, 3.273, 6.634], "face": "(001)", "cells_in_the_ending": 1, "outer_planes_before_relaxing": "O, Ca at 0.8 Å, O at 1.5 Å", "on_the_relaxed_bare_face": "each element's outermost atom lies at a depth of 0.0 Å for O and 0.8 Å for Ca", "note": "The lattice lengths are the unstrained crystal's, and the bare levels the strained film's.", "hse06_gap_eV": 5.11, "r2scan_rvv10_gap_without_spin_orbit_coupling_eV": 3.51, "spin_orbit_coupling_included": false, "bare_ionisation_energy_eV": 6.44, "bare_electron_affinity_eV": 1.33}, "fit": "5 cells of CaO₂(001) on 2 of AlN(11-20), with [2-10] along [1-101], in 53.4 Å² and 186 atoms; the film is strained by +3.8% and −3.9% in the plane and +0.2% along its normal", "values": {"valence_offset_eV": -0.79, "conduction_offset_eV": -1.33, "work_of_separation_J_per_m2": 1.14, "shortest_distance_across_A": 1.55, "interface_dipole_eV": -1.2, "alignment": "staggered (type II), with the lower conduction edge in CaO₂ and the higher valence edge in AlN"}, "standard_errors": {}, "definitions": {"valence_offset_eV": "The film's valence edge less the substrate's.", "conduction_offset_eV": "The film's conduction edge less the substrate's.", "work_of_separation_J_per_m2": "The energy to part the interface into two relaxed slabs, with the film still strained.", "shortest_distance_across_A": "The shortest distance between an atom of the substrate and one of the film.", "interface_dipole_eV": "How far joining raises the film's levels against the substrate's, from where a common vacuum level puts them."}, "search": ["the learned potential PET-MAD, with D3's dispersion, relaxed 32 placings, and has a work of separation of 1.17 J/m² for this one", "AlN ends, before relaxing and in one cell of its face, in Al₂N₂, Al₂N₂ at 1.6 Å", "CaO₂ ends, before relaxing and in one cell of its face, in O, Ca at 0.8 Å, O at 1.5 Å"], "other_endings": [], "bonding": "shortest distance across 1.55 Å (O–N, the film's atom first); contacts within 1.17 times their covalent radii and 0.7 Å of both atoms' shortest: O–N 1.9 per nm² at 1.55 Å, O–Al 5.6 per nm² at 1.87–1.89 Å, Ca–N 1.9 per nm² at 2.44 Å", "structure": {"cell_A": [[4.972, 5.372, 0.0], [-4.972, 5.372, 0.0], [0.0, 0.0, 50.4]], "symbols": "Al Al N N Al Al N N Al Al N N Al Al N N Al Al N N Al Al N N Al Al N N Al Al N N Al Al N N Al Al N N Al Al N N Al Al N N Al Al N N Al Al N N Al Al N N Al Al N N Al Al N N Al Al N N Al Al N N Al Al N N Al Al N N Al Al N N Al Al N N Al Al N N O Ca O O Ca O O Ca O O Ca O O Ca O O Ca O O Ca O O Ca O O Ca O O Ca O O Ca O O Ca O O Ca O O Ca O O Ca O O Ca O O Ca O O Ca O O Ca O O Ca O O Ca O O Ca O O Ca O O Ca O O Ca O O Ca O O Ca O O Ca O O Ca O O Ca O", "substrate_atoms": 96, "positions_from_the_learned_potential_A": [[-0.1, 6.11, 6.76], [2.38, 4.64, 6.76], [-1.86, 6.27, 6.59], [0.62, 4.48, 6.59], [0.0, 8.94, 8.07], [-2.48, 7.18, 8.07], [3.08, 3.58, 8.11], [0.59, 1.79, 8.11], [-0.01, 6.26, 9.68], [2.48, 4.48, 9.68], [-1.91, 6.28, 9.66], [0.58, 4.47, 9.66], [-0.01, 8.95, 11.22], [-2.49, 7.17, 11.22], [3.07, 3.58, 11.22], [0.58, 1.79, 11.22], [-0.01, 6.27, 12.77], [2.48, 4.48, 12.77], [-1.91, 6.27, 12.77], [0.58, 4.48, 12.77], [-0.01, 8.95, 14.32], [-2.49, 7.16, 14.32], [3.07, 3.58, 14.32], [0.58, 1.79, 14.32], [-0.01, 6.27, 15.87], [2.48, 4.48, 15.87], [-1.91, 6.27, 15.87], [0.58, 4.48, 15.87], [-0.01, 8.95, 17.42], [-2.49, 7.16, 17.42], [3.07, 3.58, 17.42], [0.58, 1.79, 17.42], [-0.01, 6.27, 18.97], [2.47, 4.48, 18.96], [-1.9, 6.26, 18.97], [0.57, 4.48, 18.97], [-0.01, 8.96, 20.51], [-2.49, 7.17, 20.51], [3.07, 3.58, 20.49], [0.6, 1.79, 20.48], [-0.04, 6.23, 22.06], [2.49, 4.47, 22.08], [-1.92, 6.25, 22.1], [0.59, 4.51, 22.05], [-0.06, 8.79, 23.42], [-2.69, 7.27, 23.48], [3.13, 3.48, 23.5], [0.5, 1.95, 23.47], [-0.1, 0.73, 6.76], [-2.59, 4.64, 6.76], [3.11, 6.27, 6.59], [0.62, 9.85, 6.59], [0.0, 3.57, 8.07], [2.49, 7.18, 8.07], [-1.89, 3.58, 8.11], [0.59, 7.16, 8.11], [-0.01, 0.89, 9.68], [-2.49, 4.48, 9.68], [3.06, 6.28, 9.66], [0.58, 9.84, 9.66], [-0.01, 3.58, 11.22], [2.48, 7.17, 11.22], [-1.9, 3.58, 11.22], [0.58, 7.16, 11.22], [-0.01, 0.9, 12.77], [-2.49, 4.48, 12.77], [3.07, 6.27, 12.77], [0.58, 9.85, 12.77], [-0.01, 3.58, 14.32], [2.48, 7.16, 14.32], [-1.91, 3.58, 14.32], [0.58, 7.16, 14.32], [-0.01, 0.9, 15.87], [-2.49, 4.48, 15.87], [3.07, 6.27, 15.87], [0.58, 9.85, 15.87], [-0.01, 3.58, 17.42], [2.48, 7.16, 17.42], [-1.91, 3.58, 17.42], [0.58, 7.16, 17.42], [-0.01, 0.89, 18.96], [-2.49, 4.47, 18.98], [3.06, 6.27, 18.96], [0.59, 9.85, 18.96], [-0.01, 3.57, 20.52], [2.48, 7.16, 20.52], [-1.91, 3.58, 20.53], [0.57, 7.17, 20.53], [0.01, 0.91, 22.05], [-2.49, 4.46, 22.13], [3.11, 6.23, 22.02], [0.6, 9.87, 22.07], [-0.08, 3.68, 23.59], [2.74, 7.22, 23.55], [-1.91, 3.63, 23.67], [0.86, 7.14, 23.43], [-0.24, 10.4, 43.81], [0.75, 8.26, 42.99], [-0.25, 10.41, 42.3], [0.74, 8.27, 40.45], [-0.25, 10.41, 39.69], [0.75, 8.26, 38.95], [-0.25, 10.41, 37.13], [0.75, 8.26, 36.38], [-0.25, 10.41, 35.63], [0.75, 8.26, 33.81], [-0.25, 10.41, 33.06], [0.75, 8.26, 32.31], [-0.25, 10.41, 30.49], [0.72, 8.44, 29.45], [4.64, 5.39, 29.03], [0.68, 8.44, 27.18], [4.61, 5.08, 26.7], [0.49, 7.72, 24.83], [-2.23, 3.95, 43.81], [-1.24, 1.81, 42.99], [-2.24, 3.96, 42.3], [-1.25, 1.82, 40.45], [-2.24, 3.97, 39.69], [-1.24, 1.81, 38.95], [-2.23, 3.96, 37.13], [-1.24, 1.81, 36.38], [-2.24, 3.96, 35.63], [-1.24, 1.81, 33.81], [-2.23, 3.96, 33.06], [-1.24, 1.81, 32.31], [-2.23, 3.96, 30.49], [-1.32, 1.9, 29.98], [-2.22, 4.22, 29.0], [-1.35, 1.93, 26.29], [-2.54, 3.99, 25.98], [3.27, 6.4, 25.14], [-1.24, 7.18, 43.81], [-0.25, 5.03, 42.99], [-1.25, 7.18, 42.3], [-0.25, 5.04, 40.45], [-1.25, 7.19, 39.69], [-0.25, 5.03, 38.95], [-1.24, 7.18, 37.13], [-0.25, 5.03, 36.38], [-1.24, 7.18, 35.63], [-0.25, 5.03, 33.81], [-1.24, 7.18, 33.06], [-0.25, 5.03, 32.31], [-1.24, 7.18, 30.49], [-0.27, 5.1, 29.97], [-1.38, 7.33, 29.0], [-0.42, 4.93, 26.28], [-1.14, 7.23, 26.64], [0.46, 4.64, 25.11], [1.74, 6.1, 43.81], [2.74, 3.96, 42.99], [1.74, 6.11, 42.3], [2.73, 3.97, 40.45], [1.74, 6.12, 39.69], [2.74, 3.96, 38.95], [1.74, 6.11, 37.13], [2.74, 3.96, 36.38], [1.74, 6.11, 35.63], [2.74, 3.96, 33.81], [1.74, 6.11, 33.06], [2.74, 3.96, 32.31], [1.74, 6.11, 30.49], [2.7, 4.02, 29.8], [1.61, 6.34, 29.01], [2.52, 4.33, 27.45], [1.56, 6.21, 26.57], [2.85, 3.74, 26.1], [0.75, 2.88, 43.81], [-3.23, 6.11, 42.99], [0.74, 2.89, 42.3], [-3.24, 6.12, 40.45], [0.74, 2.89, 39.69], [-3.23, 6.11, 38.95], [0.75, 2.88, 37.13], [-3.23, 6.11, 36.38], [0.75, 2.88, 35.63], [-3.23, 6.11, 33.81], [0.75, 2.89, 33.06], [-3.23, 6.11, 32.31], [0.75, 2.88, 30.49], [-3.24, 6.16, 29.86], [0.53, 3.06, 29.01], [-3.11, 6.09, 27.05], [0.81, 2.88, 26.62], [-3.35, 6.26, 25.52]], "relaxed_positions_A": [[-0.1, 6.11, 6.76], [2.38, 4.64, 6.76], [-1.86, 6.27, 6.59], [0.62, 4.48, 6.59], [0.0, 8.94, 8.07], [-2.48, 7.18, 8.07], [3.08, 3.58, 8.11], [0.59, 1.79, 8.11], [-0.01, 6.26, 9.68], [2.48, 4.48, 9.68], [-1.91, 6.28, 9.66], [0.58, 4.47, 9.66], [-0.01, 8.95, 11.22], [-2.49, 7.17, 11.22], [3.07, 3.58, 11.22], [0.58, 1.79, 11.22], [-0.01, 6.27, 12.77], [2.48, 4.48, 12.77], [-1.91, 6.27, 12.77], [0.58, 4.48, 12.77], [-0.01, 8.95, 14.32], [-2.49, 7.16, 14.32], [3.07, 3.58, 14.32], [0.58, 1.79, 14.32], [-0.01, 6.27, 15.87], [2.48, 4.48, 15.87], [-1.91, 6.27, 15.87], [0.58, 4.48, 15.87], [-0.01, 8.95, 17.42], [-2.49, 7.16, 17.42], [3.07, 3.58, 17.42], [0.58, 1.79, 17.42], [-0.0, 6.27, 18.97], [2.47, 4.48, 18.97], [-1.9, 6.26, 18.97], [0.58, 4.48, 18.97], [-0.01, 8.97, 20.51], [-2.49, 7.17, 20.5], [3.07, 3.59, 20.51], [0.6, 1.79, 20.5], [-0.03, 6.23, 22.07], [2.49, 4.48, 22.09], [-1.91, 6.26, 22.1], [0.59, 4.5, 22.07], [-0.05, 8.8, 23.43], [-2.68, 7.31, 23.43], [3.15, 3.51, 23.53], [0.51, 1.94, 23.54], [-0.1, 0.73, 6.76], [-2.59, 4.64, 6.76], [3.11, 6.27, 6.59], [0.62, 9.85, 6.59], [0.0, 3.57, 8.07], [2.49, 7.18, 8.07], [-1.89, 3.58, 8.11], [0.59, 7.16, 8.11], [-0.01, 0.89, 9.68], [-2.49, 4.48, 9.68], [3.06, 6.28, 9.66], [0.58, 9.84, 9.66], [-0.01, 3.58, 11.22], [2.48, 7.17, 11.22], [-1.9, 3.58, 11.22], [0.58, 7.16, 11.22], [-0.01, 0.9, 12.77], [-2.49, 4.48, 12.77], [3.07, 6.27, 12.77], [0.58, 9.85, 12.77], [-0.01, 3.58, 14.32], [2.48, 7.16, 14.32], [-1.91, 3.58, 14.32], [0.58, 7.16, 14.32], [-0.01, 0.9, 15.87], [-2.49, 4.48, 15.87], [3.07, 6.27, 15.87], [0.58, 9.85, 15.87], [-0.01, 3.58, 17.42], [2.48, 7.16, 17.42], [-1.91, 3.58, 17.42], [0.58, 7.16, 17.42], [-0.01, 0.9, 18.97], [-2.49, 4.47, 18.98], [3.06, 6.27, 18.97], [0.59, 9.85, 18.97], [-0.0, 3.57, 20.53], [2.48, 7.16, 20.53], [-1.91, 3.58, 20.55], [0.57, 7.17, 20.54], [0.01, 0.92, 22.08], [-2.49, 4.46, 22.14], [3.11, 6.25, 22.05], [0.6, 9.87, 22.08], [-0.09, 3.67, 23.61], [2.72, 7.21, 23.57], [-1.92, 3.64, 23.69], [0.85, 7.15, 23.46], [-0.28, 10.37, 43.86], [0.71, 8.23, 43.03], [-0.29, 10.38, 42.35], [0.7, 8.24, 40.5], [-0.29, 10.38, 39.74], [0.71, 8.23, 39.0], [-0.29, 10.38, 37.18], [0.71, 8.23, 36.43], [-0.29, 10.38, 35.68], [0.71, 8.23, 33.86], [-0.29, 10.38, 33.1], [0.71, 8.23, 32.35], [-0.29, 10.38, 30.53], [0.67, 8.4, 29.45], [4.56, 5.34, 29.08], [0.62, 8.39, 27.23], [4.56, 5.04, 26.71], [0.48, 7.71, 24.86], [-2.27, 3.92, 43.86], [-1.28, 1.78, 43.03], [-2.28, 3.93, 42.35], [-1.29, 1.79, 40.5], [-2.28, 3.94, 39.74], [-1.28, 1.78, 39.0], [-2.27, 3.93, 37.18], [-1.28, 1.78, 36.43], [-2.27, 3.93, 35.68], [-1.28, 1.78, 33.86], [-2.27, 3.93, 33.1], [-1.28, 1.78, 32.35], [-2.27, 3.93, 30.53], [-1.37, 1.88, 30.0], [-2.27, 4.17, 29.05], [-1.4, 1.9, 26.34], [-2.58, 3.95, 26.02], [3.23, 6.39, 25.18], [-1.28, 7.15, 43.86], [-0.29, 5.0, 43.03], [-1.28, 7.15, 42.35], [-0.29, 5.01, 40.5], [-1.28, 7.16, 39.74], [-0.29, 5.0, 39.0], [-1.28, 7.15, 37.18], [-0.29, 5.0, 36.43], [-1.28, 7.15, 35.68], [-0.29, 5.0, 33.86], [-1.28, 7.15, 33.1], [-0.29, 5.0, 32.35], [-1.28, 7.15, 30.53], [-0.32, 5.08, 29.99], [-1.42, 7.28, 29.05], [-0.48, 4.89, 26.32], [-1.2, 7.18, 26.63], [0.43, 4.62, 25.16], [1.71, 6.07, 43.86], [2.7, 3.93, 43.03], [1.7, 6.08, 42.35], [2.69, 3.94, 40.5], [1.7, 6.08, 39.74], [2.7, 3.93, 39.0], [1.7, 6.08, 37.18], [2.7, 3.93, 36.43], [1.7, 6.08, 35.68], [2.7, 3.93, 33.86], [1.7, 6.08, 33.1], [2.7, 3.93, 32.35], [1.7, 6.08, 30.53], [2.65, 3.99, 29.78], [1.56, 6.3, 29.06], [2.46, 4.29, 27.48], [1.52, 6.18, 26.58], [2.8, 3.71, 26.14], [0.71, 2.85, 43.86], [-3.27, 6.08, 43.03], [0.7, 2.86, 42.35], [-3.28, 6.09, 40.5], [0.7, 2.86, 39.74], [-3.27, 6.08, 39.0], [0.71, 2.85, 37.18], [-3.27, 6.08, 36.43], [0.71, 2.86, 35.68], [-3.27, 6.08, 33.86], [0.71, 2.86, 33.1], [-3.27, 6.08, 32.35], [0.71, 2.85, 30.53], [-3.3, 6.14, 29.81], [0.5, 3.02, 29.06], [-3.16, 6.03, 27.19], [0.76, 2.84, 26.61], [-3.41, 6.19, 25.69]], "largest_force_eV_per_A": 0.075}, "notes_on_the_results": {"warnings": ["The crystals have begun to react or mix, and the values include that. These atoms have lost at least half of their shortest bonds to their own crystal, and are bonded to the other: 1 O of CaO₂ (from O to N)."]}, "run_times": ["structure search with the learned potential PET-MAD and D3 (186 atoms): 452 s on 16 vCPUs (AMD EPYC).", "r²SCAN+rVV10 potentials and edges of a bulk crystal in our DFT code, 2 runs (3 to 4 atoms): 4 s each on 16 vCPUs (AMD EPYC).", "HSE06 band edges of a bulk crystal in our DFT code, 2 runs (3 to 4 atoms): 6 to 8 s each on 16 vCPUs (AMD EPYC, Intel Xeon).", "r²SCAN+rVV10 relaxation of a slab in our DFT code, 3 runs (90 to 186 atoms): 42 to 418 s each on 16 vCPUs (Intel Xeon).", "r²SCAN+rVV10 single point of a slab in our DFT code, 3 runs (90 to 186 atoms): 32 to 428 s each on 16 vCPUs (AMD EPYC, Intel Xeon)."]}